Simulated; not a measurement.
{"subject": "Diffusion of F as an interstitial, or on a site beside an interstitial N atom, along the (11-21) twin boundary of TaN (WC type)", "series": ["Interstitials diffusing along the (11-21) twin boundary of TaN (WC type), in which the moving element changes", "Diffusion of F as an interstitial, or on a site beside an interstitial N atom, along grain boundaries of TaN (WC type), in which the boundary changes"], "method": "Plane-wave PAW r²SCAN, at a cutoff of 570 eV, with no spin–orbit coupling, zero-point energy, tunnelling or entropy. The periodic cell has 176 sites and one defect, 8.2 Å from its images. Its size is fixed, as are the atoms at its second boundary, 14.7 Å away. The perfect crystal's cell has 128 sites, and meshes that are about as dense. The perfect crystal's lowest form was also relaxed in r²SCAN in a cell of 432 sites. That changes its lowest energy by -0.15 eV in r²SCAN, and the segregation energies count from there. PBEsol and RPBE take r²SCAN's change. The perfect crystal's barriers are still the smaller cell's. A learned potential proposed the defect's forms and the hops between them, some of several atoms at once, within about 4.5 Å of the boundary. An optimiser of ours then relaxed on r²SCAN's forces the forms that might be lowest, and the forms and saddles of the lowest routes, aiming at 0.03 eV/Å, on 6 k-points and with a Gaussian smearing of 0.25 eV. Those runs had no spin. Hops in which atoms pass from site to site in a ring round the cell were left out. Each relaxed hop was traced from end to end, in steps that move no atom by more than about 1 Å, so a short one may have no points but its ends and its top. No frequencies were calculated. Each energy is a single point on 31 k-points, with a search for lower electronic states, extrapolated from a smearing of 0.15 eV. There the program solves a few k-points and interpolates to the rest, and the search's trials take a coarser mesh. The other methods are such single points on r²SCAN's deciding structures, on 31 k-points, scaled to their own volume of TaN: PBEsol (510 eV, lengths × 0.9954) and RPBE (510 eV, lengths × 1.0098). Lengths, charges and moments are r²SCAN's. A route is a chain of hops that carries F on without end, at least partly along the named direction, and its migration barrier is its highest point over that defect's lowest form. A guest and its vacancy or extra atom travel together, within about half the cell's width, so routes on which they part are left out. Of the host's atoms only N was sent from site to site, so forms and routes with antisites weren't sought, though any that turned up count. They could raise or lower the barrier. Each migration barrier counts from the lowest state in its own cell, so where the boundary binds the mover it can have a higher one than the crystal and still carry more.", "known_errors": "In random cases without a gap, a second search, twice as hard and on another potential, changed the easiest direction's value by 0.03 eV on average (2% of the mean value), and by over 0.1 eV in 4 of 32, and the other direction's by 0.02 eV on average (1% of the mean value), and by over 0.1 eV in 3 of 32. In tests, mostly of metals' grain boundaries, a new search in a cell of about twice the area changed the easiest direction's value by 0.15 eV on average (8% of the mean value), and by over 0.1 eV in 7 of 12, and the other direction's by 0.13 eV on average (6% of the mean value), and by over 0.1 eV in 3 of 11. One ordered boundary or interface at 0 K isn't a real one, which is more disordered and has many routes. ", "lab_check": "Too few measurements could be compared to pass or fail our migration barriers in conducting compounds. The mean error of r²SCAN was 1.56 eV for 3 loosely measured activation energies of guests in films of TiN (205% of their size, with all of ours too high). Such measurements disagree widely, and a film may have open gaps between its grains.", "clean_boundary": {"method": "r²SCAN", "crystal": "WC type", "disorientation_deg": 78.97, "energy_J_m2": 2.446, "excess_volume_A": 0.28, "roomiest_hole_radius_A": 1.85, "roomiest_hole_radius_in_the_bulk_A": 1.84, "repeat_in_coincidence_cells": 1, "found_by": "A search of 649 trials on interatomic potentials, ranked by the learned PET-MAD, varied the grains' slide, the boundary's number of atoms and its repeat, at the crystal's composition. r²SCAN relaxed the lowest candidates, and this is the lowest of those that ended soundly, or the simplest that ties with it."}, "in_the_perfect_crystal": [{"defect": "F as an interstitial, or on a site beside an interstitial N atom", "searched": {"PET-MAD": {"starts": 94, "forms": 19, "paths": 41}, "r²SCAN": {"forms": 1, "paths": 1}}, "forms": [{"form": "A", "F": {"neighbours_A": {"Ta": [1.91, 1.91, 1.91], "N": [2.32, 2.32, 2.32, 2.32, 2.32, 2.32]}, "next_atom_beyond_those_A": 3.35, "Voronoi_volume_A3": 8.2, "from_the_nearest_N_site_A": 2.23, "Bader_charge_e": -0.74}, "over_the_lowest_form_eV": {"r²SCAN": 0.0}}], "main_hops": [{"hop": 1, "between_forms": ["A", "A"], "atoms_that_move_A": [["F", 2.88]], "F_at_the_top": {"neighbours_A": {"N": [2.01, 2.01, 2.01], "Ta": [2.26, 2.26, 2.26, 2.26, 2.26, 2.26]}, "next_atom_beyond_those_A": 3.33, "Voronoi_volume_A3": 8.2, "Bader_charge_e": -0.85, "moment_muB": 0.04}, "top_over_its_two_ends_eV": {"r²SCAN": [3.85, 3.85]}, "top_over_the_lowest_form_eV": {"r²SCAN": 3.85}}], "lowest_route_in_any_direction": {"hops_in_a_repeat": 1, "repeat_A": 2.88, "highest_hop": 1, "migration_barrier_eV": {"r²SCAN": 3.85, "PBEsol": 3.27, "RPBE": 3.36}}}], "at_the_boundary": [{"defect": "F as an interstitial, or on a site beside an interstitial N atom", "searched": {"PET-MAD": {"starts": 176, "forms": 59, "paths": 797}, "r²SCAN": {"forms": 8, "paths": 6, "further_tops_looked_at": 29}}, "forms": [{"form": "A", "F": {"height_A": 0.71, "neighbours_A": {"Ta": [1.96, 2.01, 2.04], "N": [2.21, 2.41, 2.48]}, "next_atom_beyond_those_A": 2.68, "Voronoi_volume_A3": 10.4, "from_the_nearest_N_site_A": 1.89, "Bader_charge_e": -0.77}, "host_atoms_well_off_their_sites": 1, "over_the_lowest_form_eV": {"r²SCAN": 0.0}}, {"form": "B", "F": {"height_A": 0.78, "neighbours_A": {"Ta": [1.92, 1.94, 2.0]}, "next_atom_beyond_those_A": 2.29, "Voronoi_volume_A3": 9.2, "from_the_nearest_N_site_A": 2.13, "Bader_charge_e": -0.76}, "over_the_lowest_form_eV": {"r²SCAN": 0.28}}], "main_hops": [{"hop": 1, "between_forms": ["B", "B"], "atoms_that_move_A": [["F", 3.92]], "F_at_the_top": {"height_A": 0.38, "neighbours_A": {"Ta": [1.87, 2.15, 2.2], "N": [1.96, 2.23, 2.33]}, "next_atom_beyond_those_A": 2.5, "Voronoi_volume_A3": 9.7, "Bader_charge_e": -0.77}, "top_over_its_two_ends_eV": {"r²SCAN": [1.58, 1.58]}, "top_over_the_lowest_form_eV": {"r²SCAN": 1.87}}, {"hop": 2, "between_forms": ["B", "B"], "atoms_that_move_A": [["F", 3.74]], "F_at_the_top": {"height_A": 0.0, "neighbours_A": {"Ta": [1.95, 2.09], "N": [2.03, 2.08, 2.24]}, "next_atom_beyond_those_A": 2.61, "Voronoi_volume_A3": 10.0, "Bader_charge_e": -0.79}, "top_over_its_two_ends_eV": {"r²SCAN": [1.69, 1.69]}, "top_over_the_lowest_form_eV": {"r²SCAN": 1.98}}], "lowest_route_along_[1-100]": {"hops_in_a_repeat": 4, "repeat_A": {"[1-100]": 5.09, "[11-2-6]": 0.0}, "highest_hop": 1, "migration_barrier_eV": {"r²SCAN": 1.87, "PBEsol": 1.88, "RPBE": 1.79}}, "lowest_route_along_[11-2-6]": {"hops_in_a_repeat": 2, "repeat_A": {"[1-100]": 2.54, "[11-2-6]": 3.24}, "highest_hop": 2, "migration_barrier_eV": {"r²SCAN": 1.98, "PBEsol": 2.0, "RPBE": 1.89}}}], "result": {"in the perfect crystal": {"migration_barrier_eV": {"r²SCAN": 3.85, "PBEsol": 3.27, "RPBE": 3.36}}, "along [1-100]": {"migration_barrier_eV": {"r²SCAN": 1.87, "PBEsol": 1.88, "RPBE": 1.79}}, "along [11-2-6]": {"migration_barrier_eV": {"r²SCAN": 1.98, "PBEsol": 2.0, "RPBE": 1.89}}, "segregation_energy_eV_negative_if_bound": {"r²SCAN": -1.11, "PBEsol": -1.32, "RPBE": -1.35}, "easiest_top_over_the_lowest_state_in_the_perfect_crystal_eV": {"r²SCAN": 0.76, "PBEsol": 0.56, "RPBE": 0.44}, "easiest_direction_less_the_perfect_crystal_eV": {"r²SCAN": -1.99, "PBEsol": -1.38, "RPBE": -1.57}, "agreement": "The methods agree on the sign. In r²SCAN, PBEsol and RPBE the migration barrier is lower along the boundary. They span 0.61 eV, or 31% of the largest.", "with_the_segregation_energy_counted": {"about": "That difference plus the segregation energy is the change in the activation energy of the flux that this defect carries, while it's dilute and in equilibrium with the perfect crystal. A strongly bound one soon fills its sites, and then gains less. Another defect may carry more.", "easiest_direction_less_the_perfect_crystal_eV": {"r²SCAN": -3.1, "PBEsol": -2.7, "RPBE": -2.92}, "agreement": "The methods agree on the sign. In r²SCAN, PBEsol and RPBE that flux has a lower activation energy along the boundary. They span 0.40 eV, or 13% of the largest."}, "log10_rates": {"about": "The common logarithm of (kT/h) exp(−E/kT), per second, with that migration barrier as E. The prefactor is assumed, and entropies and correlation are left out, so it may be off by a few powers of ten. It's for a defect that is already there.", "at_100_C": {"easiest direction": {"r²SCAN": -12.4, "PBEsol": -12.5, "RPBE": -11.3, "spread": 1.2}, "perfect crystal": {"r²SCAN": -39.1, "PBEsol": -31.3, "RPBE": -32.5, "spread": 7.8}}, "at_400_C": {"easiest direction": {"r²SCAN": -0.9, "PBEsol": -0.9, "RPBE": -0.3, "spread": 0.6}, "perfect crystal": {"r²SCAN": -15.7, "PBEsol": -11.3, "RPBE": -12.0, "spread": 4.4}}}}, "structures": {"of": "F as an interstitial, or on a site beside an interstitial N atom, at the boundary, relaxed in r²SCAN", "cell_A": [[5.0862, 6.4738, 0.0], [-5.0862, 6.4738, 0.0], [0.0, 0.0, 29.3503]], "boundary_at_z_A": 14.68, "symbols": "Ta Ta Ta Ta Ta Ta Ta Ta N N N N N N N N N N N N Ta Ta Ta Ta Ta Ta Ta Ta Ta Ta Ta Ta Ta Ta Ta Ta Ta Ta Ta Ta Ta Ta Ta Ta Ta Ta Ta Ta Ta Ta Ta Ta Ta Ta Ta Ta Ta Ta Ta Ta Ta Ta Ta Ta Ta Ta Ta Ta Ta Ta Ta Ta Ta Ta Ta Ta Ta Ta Ta Ta Ta Ta Ta Ta Ta Ta Ta Ta Ta Ta Ta Ta Ta Ta Ta Ta Ta Ta Ta Ta N N N N N N N N N N N N N N N N N N N N N N N N N N N N N N N N N N N N N N N N N N N N N N N N N N N N N N N N N N N N N N N N N N N N N N N N N N N N F", "lowest_form_A": [[1.46, 3.14, 0.83], [-1.46, 3.14, 28.52], [-1.08, 6.38, 0.83], [-4.0, 6.38, 28.52], [4.0, 6.38, 0.83], [1.08, 6.38, 28.52], [1.46, 9.62, 0.83], [-1.46, 9.62, 28.52], [0.0, 4.42, 0.0], [-0.19, 1.8, 1.52], [0.19, 1.8, 27.83], [-2.54, 7.65, 0.0], [-2.73, 5.04, 1.52], [-2.36, 5.04, 27.83], [2.54, 7.65, 0.0], [2.36, 5.04, 1.52], [2.73, 5.04, 27.83], [-0.0, 10.89, 0.0], [-0.19, 8.28, 1.52], [0.19, 8.28, 27.83], [-1.03, 3.8, 2.07], [1.52, 4.47, 3.4], [-1.02, 5.13, 4.7], [-1.02, 2.56, 6.0], [1.52, 3.22, 7.3], [-1.02, 3.88, 8.6], [-1.02, 1.31, 9.89], [1.5, 1.97, 11.21], [-1.05, 2.66, 12.46], [1.48, 3.27, 13.84], [-1.44, 3.43, 15.53], [1.05, 2.73, 16.85], [-1.52, 2.03, 18.13], [1.03, 1.36, 19.46], [1.02, 3.92, 20.76], [-1.52, 3.25, 22.05], [1.02, 2.58, 23.36], [1.02, 5.15, 24.66], [-1.52, 4.49, 25.95], [1.03, 3.8, 27.28], [-3.57, 7.03, 2.07], [-1.02, 7.71, 3.4], [-3.57, 8.37, 4.7], [-3.57, 5.79, 6.0], [-1.03, 6.46, 7.3], [-3.57, 7.12, 8.6], [-3.57, 4.54, 9.89], [-1.01, 5.21, 11.21], [-3.58, 5.84, 12.45], [-1.08, 6.5, 13.82], [-3.99, 6.64, 15.69], [-1.52, 5.94, 16.84], [-4.07, 5.25, 18.16], [-1.52, 4.59, 19.45], [-1.52, 7.16, 20.75], [-4.06, 6.49, 22.05], [-1.52, 5.82, 23.35], [-1.52, 8.39, 24.66], [-4.06, 7.72, 25.95], [-1.51, 7.04, 27.28], [1.51, 7.03, 2.07], [4.06, 7.71, 3.4], [1.52, 8.36, 4.69], [1.52, 5.79, 6.0], [4.06, 6.45, 7.3], [1.52, 7.11, 8.6], [1.54, 4.55, 9.93], [4.08, 5.21, 11.26], [1.53, 5.89, 12.61], [3.57, 7.25, 14.36], [1.01, 6.52, 15.57], [3.57, 5.91, 16.85], [1.01, 5.26, 18.17], [3.57, 4.59, 19.45], [3.57, 7.16, 20.75], [1.02, 6.49, 22.05], [3.57, 5.82, 23.35], [3.57, 8.39, 24.66], [1.02, 7.72, 25.95], [3.57, 7.04, 27.28], [-1.03, 10.27, 2.07], [1.52, 10.95, 3.4], [-1.02, 11.6, 4.7], [-1.03, 9.03, 6.0], [1.52, 9.69, 7.29], [-1.03, 10.36, 8.61], [-1.03, 7.78, 9.9], [1.49, 8.44, 11.16], [-1.03, 9.08, 12.54], [1.46, 9.74, 13.78], [-1.45, 9.83, 15.52], [1.03, 9.17, 16.76], [-1.51, 8.5, 18.15], [1.03, 7.84, 19.43], [1.03, 10.4, 20.75], [-1.52, 9.73, 22.05], [1.02, 9.06, 23.35], [1.02, 11.62, 24.66], [-1.52, 10.96, 25.95], [1.03, 10.28, 27.28], [-0.18, 5.75, 2.73], [-0.18, 3.18, 4.05], [-0.18, 0.6, 5.35], [-0.18, 4.51, 6.65], [-0.18, 1.93, 7.95], [-0.17, 5.83, 9.26], [-0.16, 3.26, 10.53], [-0.18, 0.72, 11.75], [-0.18, 4.62, 13.12], [0.13, 2.12, 14.96], [0.17, 4.69, 16.3], [0.19, 0.75, 17.53], [0.17, 3.31, 18.81], [0.18, 5.88, 20.1], [0.18, 1.97, 21.4], [0.18, 4.54, 22.7], [0.18, 0.63, 24.0], [0.18, 3.2, 25.3], [0.18, 5.76, 26.62], [-2.73, 8.99, 2.73], [-2.72, 6.42, 4.05], [-2.72, 3.84, 5.34], [-2.72, 7.74, 6.65], [-2.72, 5.17, 7.94], [-2.72, 9.07, 9.26], [-2.73, 6.48, 10.56], [-2.71, 3.94, 11.83], [-2.75, 7.85, 13.13], [-2.51, 5.29, 14.74], [-2.36, 7.94, 16.29], [-2.36, 3.97, 17.46], [-2.36, 6.55, 18.81], [-2.36, 9.12, 20.1], [-2.37, 5.2, 21.4], [-2.37, 7.78, 22.7], [-2.37, 3.86, 24.0], [-2.36, 6.43, 25.3], [-2.36, 9.0, 26.62], [2.36, 8.99, 2.73], [2.36, 6.41, 4.05], [2.37, 3.84, 5.35], [2.37, 7.74, 6.65], [2.37, 5.16, 7.96], [2.36, 9.07, 9.24], [2.37, 6.49, 10.57], [2.37, 3.95, 11.91], [2.27, 7.93, 12.98], [2.52, 5.32, 14.73], [2.73, 7.89, 16.17], [2.73, 3.98, 17.48], [2.73, 6.55, 18.8], [2.72, 9.11, 20.09], [2.72, 5.21, 21.4], [2.72, 7.78, 22.7], [2.72, 3.86, 24.0], [2.72, 6.43, 25.3], [2.73, 9.0, 26.62], [-0.18, 12.22, 2.73], [-0.18, 9.65, 4.05], [-0.18, 7.08, 5.35], [-0.18, 10.98, 6.65], [-0.18, 8.4, 7.95], [-0.19, 12.3, 9.25], [-0.2, 9.72, 10.53], [-0.19, 7.14, 11.88], [-0.06, 10.85, 12.98], [-0.0, 8.51, 14.67], [0.17, 11.19, 16.26], [0.18, 7.22, 17.49], [0.18, 9.78, 18.79], [0.18, 12.35, 20.1], [0.18, 8.44, 21.4], [0.18, 11.01, 22.7], [0.18, 7.1, 24.0], [0.18, 9.67, 25.3], [0.18, 12.24, 26.62], [0.23, -0.14, 13.96]], "top_of_the_easiest_route_A": [[1.46, 3.14, 0.83], [-1.46, 3.14, 28.52], [-1.08, 6.38, 0.83], [-4.0, 6.38, 28.52], [4.0, 6.38, 0.83], [1.08, 6.38, 28.52], [1.46, 9.62, 0.83], [-1.46, 9.62, 28.52], [0.0, 4.42, 0.0], [-0.19, 1.8, 1.52], [0.19, 1.8, 27.83], [-2.54, 7.65, 0.0], [-2.73, 5.04, 1.52], [-2.36, 5.04, 27.83], [2.54, 7.65, 0.0], [2.36, 5.04, 1.52], [2.73, 5.04, 27.83], [0.0, 10.89, 0.0], [-0.19, 8.28, 1.52], [0.19, 8.28, 27.83], [-1.03, 3.79, 2.07], [1.53, 4.46, 3.4], [-1.01, 5.11, 4.69], [-1.01, 2.53, 6.0], [1.54, 3.18, 7.3], [-1.0, 3.84, 8.6], [-1.0, 1.25, 9.9], [1.55, 1.88, 11.16], [-1.0, 2.58, 12.55], [1.59, 3.06, 13.63], [-1.46, 3.31, 15.54], [0.99, 2.78, 16.9], [-1.55, 2.07, 18.13], [1.0, 1.4, 19.45], [1.0, 3.96, 20.76], [-1.54, 3.29, 22.05], [1.01, 2.61, 23.36], [1.01, 5.17, 24.66], [-1.53, 4.5, 25.95], [1.02, 3.81, 27.28], [-3.57, 7.03, 2.07], [-1.02, 7.7, 3.4], [-3.56, 8.34, 4.69], [-3.55, 5.76, 6.0], [-1.0, 6.42, 7.3], [-3.55, 7.07, 8.59], [-3.54, 4.49, 9.9], [-1.0, 5.15, 11.19], [-3.54, 5.81, 12.54], [-1.04, 6.44, 13.78], [-4.04, 6.62, 15.5], [-1.59, 6.03, 16.83], [-4.1, 5.31, 18.12], [-1.56, 4.64, 19.45], [-1.55, 7.21, 20.75], [-4.08, 6.52, 22.05], [-1.54, 5.85, 23.35], [-1.53, 8.41, 24.66], [-4.07, 7.74, 25.95], [-1.52, 7.05, 27.28], [1.52, 7.03, 2.07], [4.07, 7.7, 3.4], [1.53, 8.35, 4.7], [1.53, 5.76, 6.0], [4.08, 6.42, 7.3], [1.54, 7.08, 8.6], [1.54, 4.5, 9.9], [4.09, 5.14, 11.21], [1.54, 5.82, 12.57], [4.05, 6.45, 13.78], [1.04, 6.59, 15.57], [3.54, 5.98, 16.78], [0.99, 5.35, 18.22], [3.55, 4.64, 19.44], [3.54, 7.2, 20.75], [1.0, 6.53, 22.05], [3.55, 5.85, 23.35], [3.55, 8.41, 24.66], [1.01, 7.74, 25.95], [3.57, 7.05, 27.28], [-1.03, 10.26, 2.07], [1.53, 10.93, 3.4], [-1.01, 11.58, 4.7], [-1.01, 9.0, 6.0], [1.54, 9.65, 7.3], [-1.0, 10.31, 8.6], [-0.99, 7.73, 9.9], [1.55, 8.39, 11.22], [-0.96, 9.05, 12.55], [1.51, 9.72, 13.81], [-1.44, 9.84, 15.5], [1.0, 9.22, 16.79], [-1.56, 8.57, 18.13], [1.0, 7.9, 19.45], [1.0, 10.44, 20.74], [-1.54, 9.76, 22.05], [1.01, 9.09, 23.35], [1.01, 11.65, 24.66], [-1.53, 10.98, 25.95], [1.02, 10.28, 27.28], [-0.18, 5.74, 2.73], [-0.17, 3.16, 4.05], [-0.16, 0.58, 5.34], [-0.16, 4.47, 6.64], [-0.16, 1.89, 7.95], [-0.15, 5.79, 9.25], [-0.16, 3.2, 10.54], [-0.16, 0.62, 11.84], [-0.17, 4.6, 13.01], [-0.12, 1.81, 14.42], [0.03, 4.93, 16.55], [0.16, 0.81, 17.45], [0.17, 3.36, 18.82], [0.14, 5.94, 20.12], [0.16, 2.01, 21.4], [0.16, 4.57, 22.71], [0.16, 0.65, 24.0], [0.17, 3.21, 25.3], [0.18, 5.77, 26.62], [-2.72, 8.98, 2.73], [-2.72, 6.4, 4.05], [-2.71, 3.81, 5.35], [-2.7, 7.71, 6.64], [-2.7, 5.12, 7.95], [-2.69, 9.02, 9.24], [-2.7, 6.43, 10.54], [-2.7, 3.87, 11.87], [-2.65, 7.75, 13.04], [-2.54, 5.29, 14.67], [-2.44, 8.04, 16.21], [-2.4, 4.03, 17.45], [-2.4, 6.61, 18.8], [-2.39, 9.16, 20.1], [-2.39, 5.24, 21.4], [-2.38, 7.81, 22.7], [-2.38, 3.89, 24.0], [-2.37, 6.45, 25.3], [-2.36, 9.01, 26.62], [2.36, 8.98, 2.73], [2.37, 6.4, 4.05], [2.38, 3.81, 5.35], [2.38, 7.71, 6.65], [2.39, 5.13, 7.95], [2.39, 9.02, 9.26], [2.39, 6.44, 10.56], [2.4, 3.86, 11.85], [2.39, 7.83, 13.1], [2.57, 5.35, 14.73], [2.69, 7.99, 16.25], [2.69, 4.05, 17.47], [2.71, 6.61, 18.8], [2.69, 9.16, 20.1], [2.7, 5.25, 21.4], [2.7, 7.81, 22.7], [2.7, 3.89, 24.0], [2.71, 6.45, 25.3], [2.72, 9.01, 26.62], [-0.18, 12.22, 2.73], [-0.17, 9.63, 4.05], [-0.16, 7.05, 5.35], [-0.16, 10.95, 6.65], [-0.16, 8.36, 7.95], [-0.16, 12.26, 9.25], [-0.15, 9.68, 10.56], [-0.14, 7.1, 11.87], [-0.15, 11.05, 13.11], [0.02, 8.53, 14.69], [0.15, 11.22, 16.23], [0.14, 7.31, 17.49], [0.15, 9.84, 18.78], [0.15, 12.4, 20.09], [0.15, 8.49, 21.4], [0.16, 11.04, 22.7], [0.16, 7.13, 24.0], [0.17, 9.69, 25.3], [0.18, 12.25, 26.62], [-4.46, 10.28, 15.05]]}, "run_times": ["search for forms and paths on the learned potential PET-MAD (177 atoms): 2,774 s on 16 vCPUs (Intel Xeon).", "force constants on the learned potential PET-MAD, from which DFT's optimiser starts, 8 runs (177 atoms): 43 to 128 s each on 8 vCPUs (AMD EPYC, Intel Xeon).", "r²SCAN relaxations of forms, paths and saddles in the DFT code, 11 runs (177 atoms): 48 to 241 s each on one H100.", "search for forms and paths on the learned potential PET-MAD, 13 runs (129 to 177 atoms): 2 to 3,747 s each on 8 vCPUs (AMD EPYC, Intel Xeon).", "r²SCAN single point, with a search for lower electronic states, in the DFT code, 11 runs (128 to 433 atoms): 41 to 135 s each on one H100.", "PBEsol stresses of the perfect crystal, for its lattice, in the DFT code (2 atoms): 7 s on 16 vCPUs (AMD EPYC).", "PBEsol single point, with a search for lower electronic states, in the DFT code, 5 runs (129 to 177 atoms): 26 to 46 s each on one H100.", "RPBE stresses of the perfect crystal, for its lattice, in the DFT code (2 atoms): 10 s on 16 vCPUs (AMD EPYC).", "RPBE single point, with a search for lower electronic states, in the DFT code, 5 runs (129 to 177 atoms): 26 to 52 s each on one H100.", "PBEsol single point, with a search for lower electronic states, in the DFT code, 2 runs (128 to 176 atoms): 1,256 to 1,589 s each on 16 vCPUs (Intel Xeon).", "RPBE single point, with a search for lower electronic states, in the DFT code, 2 runs (128 to 176 atoms): 928 to 1,427 s each on 16 vCPUs (AMD EPYC, Intel Xeon).", "r²SCAN relaxations of forms, paths and saddles in the DFT code, 2 runs (129 atoms): 1,440 to 1,776 s each on 8 vCPUs (AMD EPYC 9755).", "r²SCAN relaxation (129 atoms): 271 s on 8 vCPUs (AMD EPYC).", "r²SCAN relaxation (433 atoms): 48 s on one H100."]}